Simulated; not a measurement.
{"property": "how strain changes a point defect's energies", "host": "α-quartz", "formula": "SiO2", "defect": "a vacancy of O paired with a vacancy of O", "symbol": "v_O–v_O", "method": "Plane-wave PAW DFT, in a supercell of 144 sites with one k-point away from Γ, Gaussian smearing of 0.01 eV and no symmetry, at 0 K and without vibrations, dispersion or spin–orbit coupling. Each charge starts from its own lowest site, structure and spin, which a search of many sites, rebonded shapes and random moves had found in r²SCAN and HSE06, without strain and with an older build. HSE06 relaxed the atoms to 0.005 eV/Å without strain, and to 0.01 at each strain of the series. DD-r²SCAN and r²SCAN each moved the atoms again, without strain. Each method has its own lattice and elastic constants, and its cutoff's middle is 510 eV in HSE06, 570 eV in DD-r²SCAN and 570 eV in r²SCAN. DD-r²SCAN is a dielectric-dependent global hybrid on r²SCAN, whose 41.7% of exact exchange is the inverse of r²SCAN's optical permittivity. G₀W₀ gives only the slope of the host's gap, on r²SCAN's orbitals and lattice and among 4×4×2 k-points, and warned that its gap or screening isn't converged. Each relaxed cell was searched for lower electronic states, with an open shell's net spin held. A strained one starts from the unstrained structure and magnetic order, so another form may come lower under strain. Dipoles come from the stress less the perfect supercell's, averaged over the defect's own symmetry. Charged formation energies have Kumagai and Oba's correction, with r²SCAN's static permittivity and its slope in the strain. Their dipoles take the band edge's own slope, in place of the program's estimated offset.", "known_error": "Against measurements, and as a share of their mean size, HSE06 missed the volumes of 12 dopants in Si, Ge, GaAs and diamond by 20% on average, the pressure shifts of 16 levels in Si, Ge, GaAs and InP by 19%, and the traceless dipoles of 6 defects in Si and diamond by 26%, with every clear sign right. Most of those levels' shifts are largely the band's own. No other host was checked, and so no oxide or nitride.", "definitions": "Strain and stress are positive in tension. The conventional cell's a lies along x and its b in the plane of x and y, and tensors are listed as xx, yy, zz, yz, xz and xy. The elastic dipole is minus the formation energy's slope in the strain, with the atoms' chemical potentials fixed. The relaxation volume is that energy's slope in the pressure, where 1 Å³ is 6.24 meV/GPa. It's the crystal's change of volume at a fixed number of sites. An atom's listed neighbours are only its nearest, and may leave out bonds that are over about a tenth longer. So these volumes and the series leave out the new site that a vacancy's atom may take elsewhere, which its formation volume and enthalpy would include. A charged defect's values depend on where its electrons go, and have the Fermi level tied to the valence band's top unless they name the conduction band. Where a strain splits either edge, dipoles and slopes take its mean, while the series takes the highest valence state and the lowest conduction one. Under biaxial strain the crystal is a film on the named plane with a free face, and under uniaxial stress a bar along the named direction with free sides, both by linear elasticity. Slopes are for the printed orientation under each equivalent plane or direction. The series takes at each sign the one that lowers the energy most, as if the defect could turn. Each charge is oriented and turned by itself, so the difference of two charges' printed slopes needn't be a level's. The values hold only for the printed form and its copies under the host's symmetry. Any form on an unlike site or along an unlike bond wasn't strained, though it can lie close in energy and have slopes of the other sign.", "notes": ["In this host relaxation volumes, and the slopes that follow from them, can depend on the supercell's size. In r²SCAN a larger supercell changed 5 of 14 tested states' relaxation volumes in this host by 12 to 26%.", "A charged state's volume from the pressure series' energies is rough in this host. A level that involves a strongly relaxed state can depend on the cell. ", "By the search it can also take the charge +2 and +4, at which it wasn't strained.", "All the methods share a supercell and k-point that needn't have the host's symmetry. Where an unpaired electron has nearly equal orbitals to choose from, that can pick one or turn the dipole."], "host_crystal": {"space_group": "P3_221", "a_b_c_Å": {"HSE06": [4.982, 4.982, 5.467], "DD-r²SCAN": [4.904, 4.904, 5.392], "r²SCAN": [4.919, 4.919, 5.416]}, "volume_per_atom_Å3": {"HSE06": 13.06, "DD-r²SCAN": 12.48, "r²SCAN": 12.61}, "bulk_modulus_GPa": {"HSE06": 32, "DD-r²SCAN": 36, "r²SCAN": 38}, "elastic_constants_in_HSE06_GPa": {"C11": 87, "C12": -3, "C13": 7, "C14": 20, "C24": -20, "C33": 94, "C44": 55, "C56": 20, "C66": 45}, "band_gap_eV": {"HSE06": 7.7, "DD-r²SCAN": 10.63, "r²SCAN": 6.61}, "gap_under_pressure_meV_per_GPa": {"HSE06": 105.0, "DD-r²SCAN": 129.0, "r²SCAN": 93.1, "G₀W₀": 77.2}, "dipole_to_add_per_unit_charge_for_the_conduction_band_in_HSE06_eV": [3.5, 3.5, 3.0, 0.0, 0.0, 0.0]}, "states": [{"charge": 0, "net_spin_μB": 0, "structure_in_HSE06": {"point_group_within_0.1_Å": "1", "in_words": "A site of O, which in the perfect crystal has 2 neighbours at a mean 1.61 Å, is empty, with 2 Si at 1.27 to 1.32 Å from its middle. A site of O, which in the perfect crystal has 2 neighbours at a mean 1.61 Å, is empty, with 1 Si at 1.19 Å and 1 Si at 1.38 Å from its middle. The host's other largest moves are O by 0.64 Å, O by 0.49 Å, Si by 0.43 Å and O by 0.37 Å.", "nearest_atoms_Å": ["Si -0.82 -0.94 1.60", "Si 0.83 0.94 -1.65", "Si 1.81 -0.72 -0.22", "Si -2.80 -0.86 0.19", "O 0.52 -1.12 0.69", "O -0.07 2.00 -0.80", "O 3.09 -0.49 0.76"]}, "elastic_dipole_eV": {"HSE06": [-6.3, -4.1, -6.4, 3.8, -4.4, 1.4], "DD-r²SCAN": [-5.4, -3.7, -6.1, 3.7, -4.5, 0.5], "r²SCAN": [-4.9, -3.4, -5.8, 3.6, -4.7, 0.2]}, "relaxation_volume_Å3": {"HSE06": -27.8, "DD-r²SCAN": -22.1, "r²SCAN": -19.2}, "slopes_of_the_formation_energy": {"meV_per_%_of_biaxial_strain": {"(0 0 1)": {"HSE06": 94, "DD-r²SCAN": 81, "r²SCAN": 69}}, "meV_per_%_of_strain_under_uniaxial_stress": {"[1 0 0]": {"HSE06": 70, "DD-r²SCAN": 60, "r²SCAN": 50}, "[1 1 0]": {"HSE06": 6, "DD-r²SCAN": 1, "r²SCAN": 1}, "[0 1 0]": {"HSE06": 59, "DD-r²SCAN": 43, "r²SCAN": 34}}}}, {"charge": -1, "net_spin_μB": 1, "structure_in_HSE06": {"point_group_within_0.04_Å": "2", "in_words": "A site of O, which in the perfect crystal has 2 neighbours at a mean 1.61 Å, is empty, with 2 Si at 1.33 to 1.35 Å from its middle. A site of O, which in the perfect crystal has 2 neighbours at a mean 1.61 Å, is empty, with 2 Si at 1.32 to 1.37 Å from its middle. The host's other largest moves are Si by 0.57 Å, O by 0.49 Å, O by 0.48 Å and Si by 0.31 Å. The largest moments, in μB, are 0.35 on Si, 0.20 on Si and 0.20 on Si.", "nearest_atoms_Å": ["Si 0.37 1.82 -1.66", "Si 0.36 -1.89 1.67", "Si -0.31 -0.03 0.01", "O -1.38 -0.99 -0.87", "O -1.40 0.91 0.88"]}, "elastic_dipole_eV": {"HSE06": [-2.0, -4.9, -1.0, 2.4, 0.0, 0.0], "DD-r²SCAN": [-1.3, -4.9, -0.9, 3.0, 0.0, 0.0], "r²SCAN": [-1.3, -4.6, -1.0, 3.0, 0.0, 0.0]}, "relaxation_volume_Å3": {"HSE06": -13.6, "DD-r²SCAN": -11.1, "r²SCAN": -10.1}, "relaxation_volume_with_the_Fermi_level_at_the_conduction_band_Å3": {"HSE06": -30.4, "DD-r²SCAN": -31.8, "r²SCAN": -25.0}, "slopes_of_the_formation_energy": {"meV_per_%_of_biaxial_strain": {"(0 0 1)": {"HSE06": 67, "DD-r²SCAN": 61, "r²SCAN": 57}}, "meV_per_%_of_strain_under_uniaxial_stress": {"[1 0 0]": {"HSE06": 26, "DD-r²SCAN": 18, "r²SCAN": 15}, "[1 1 0], [0 1 0]": {"HSE06": 35, "DD-r²SCAN": 30, "r²SCAN": 28}}}}], "levels": [{"transition": "(0/-1)", "notes": ["These charges' lowest forms are different centres, on unlike sites, along unlike axes or with their parts exchanged. So this level and its shifts hold only if the defect can move from one to the other."], "above_the_valence_band_eV": {"HSE06": 7.22, "DD-r²SCAN": 9.18, "r²SCAN": 6.35}, "growth_of_its_distance_from_the_valence_band_meV_per_GPa": {"HSE06": 89, "DD-r²SCAN": 69, "r²SCAN": 57}, "growth_of_its_distance_from_the_conduction_band_meV_per_GPa": {"HSE06": 16, "DD-r²SCAN": 60, "r²SCAN": 36}}], "agreement_of_the_methods": "Each of the defect's volumes and slopes has 3 methods. Of the 11 that aren't close to zero, they agree on every sign, and their range is a median 29% of the largest size. They agree on the order of the charges' volumes.", "series_in_HSE06": {"hydrostatic_pressure": {"volume_change_%": [-1.5, 0.0, 1.5], "pressure_GPa": [0.52, 0.0, -0.45], "band_gap_eV": [7.754, 7.702, 7.649], "charge_0": {"change_in_formation_energy_meV": [-82, 0, 91], "mean_distance_from_an_empty_site_of_O_to_its_neighbours_Å": [1.294, 1.289, 1.284]}, "charge_-1": {"change_in_formation_energy_meV": [-37, 0, 35], "mean_distance_from_an_empty_site_of_O_to_its_neighbours_Å": [1.341, 1.343, 1.344]}, "(0/-1)_between_different_centres_above_the_valence_band_eV": [7.267, 7.222, 7.166]}, "biaxial_strain_on_(0 0 1)": {"strain_%": [-2.0, -1.0, 0.0, 1.0, 2.0], "stress_GPa": [-1.82, -0.88, 0.0, 0.78, 1.53], "volume_change_per_unit_strain": 1.85, "band_gap_eV": [7.834, 7.768, 7.702, 7.633, 7.55], "rise_of_the_valence_top_beyond_its_mean_slope_meV": [-1, -1, 0, 4, 21], "charge_0": {"change_in_formation_energy_meV": [-177, -92, 0, 106, 240], "mean_distance_from_an_empty_site_of_O_to_its_neighbours_Å": [1.303, 1.296, 1.289, 1.283, 1.277]}, "charge_-1": {"change_in_formation_energy_meV": [-127, -63, 0, 60, 109], "mean_distance_from_an_empty_site_of_O_to_its_neighbours_Å": [1.343, 1.343, 1.343, 1.344, 1.348]}, "(0/-1)_between_different_centres_above_the_valence_band_eV": [7.272, 7.251, 7.222, 7.177, 7.091]}, "uniaxial_stress_along_[1 0 0]_unless_another_is_named": {"strain_%": [-1.0, 0.0, 1.0], "stress_GPa": [-0.8, 0.0, 0.8], "volume_change_per_unit_strain": 0.89, "band_gap_eV": [7.733, 7.702, 7.657], "rise_of_the_valence_top_beyond_its_mean_slope_meV": [0, 0, 13], "charge_0": {"direction": ["[1 0 0]", null, "[1 1 0]"], "change_in_formation_energy_meV": [-68, 0, 9], "mean_distance_from_an_empty_site_of_O_to_its_neighbours_Å": [1.292, 1.289, 1.284]}, "charge_-1": {"direction": ["[1 1 0]", null, "[1 0 0]"], "change_in_formation_energy_meV": [-34, 0, 13], "mean_distance_from_an_empty_site_of_O_to_its_neighbours_Å": [1.344, 1.343, 1.344]}, "(0/-1)_between_different_centres_above_the_valence_band_eV": [7.256, 7.222, 7.227]}}, "run_times": ["HSE06 relaxation and search for lower states of the perfect supercell, in the DFT code (144 atoms): 24 s on one H200.", "HSE06 relaxation and search for lower states, in the DFT code, 2 runs (142 atoms): 22 to 26 s each on one H200.", "HSE06 relaxations and searches for lower states under strain of the perfect supercell, in the DFT code, 2 runs (144 atoms): 36 to 37 s each on one H100.", "HSE06 relaxations and searches for lower states under strain of the perfect supercell, in the DFT code, 2 runs (144 atoms): 39 to 68 s each on one H200.", "HSE06 relaxations and searches for lower states under strain, in the DFT code, 2 runs (142 atoms): 139 to 150 s each on one H200.", "HSE06 relaxation and search for lower states, in the DFT code (142 atoms): 33 s on one H100.", "DD-r²SCAN relaxation and search for lower states of the perfect supercell, in the DFT code (144 atoms): 47 s on one H200.", "DD-r²SCAN relaxation and search for lower states, in the DFT code (142 atoms): 51 s on one H200.", "DD-r²SCAN relaxation and search for lower states, in the DFT code (142 atoms): 48 s on one H100.", "r²SCAN relaxation and search for lower states of the perfect supercell, in the DFT code (144 atoms): 97 s on 8 vCPUs (AMD EPYC).", "r²SCAN relaxation and search for lower states, in the DFT code, 2 runs (142 atoms): 72 to 181 s each on 8 vCPUs (AMD EPYC)."]}